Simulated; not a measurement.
{"formula": "Ti2Ta3Si4", "space_group": "P2_1/c", "property": "orbital make-up of the electronic states", "method": {"name": "r²SCAN, with Löwdin's projections of the states", "program": "our DFT code", "known_error": "In our tests on 61 crystals, our DFT code and VASP agreed within 0.05 eV on a centre and 1 point on a share nine times in ten, but another choice of orbitals often changes a share by 10 to 60% of itself, and typically moves a centre by 0.1 eV, or by 0.3 for an early metal's d and 0.7 for a metal's p."}, "notes": ["Our DFT code projects the states on free atoms' orbitals, made orthogonal by Löwdin's method, and our own script averages over energy, so counts and shares are approximate.", "A shell's centre is the mean energy of the middle 80% of its filled states, over all its element's atoms, and its marks are the means around their 10% and 90% points. Its count includes its share of the bonds, so a formally empty shell has one too.", "Energies are from the Fermi level, and states are counted down to −17 eV. A shell may have gaps between its marks, so its centre is a mean and needn't be a level. Weight in a distant band can pull a mark far out, and the centre too.", "Densities of states are of both spins, and are converged to about 5%, except beside narrow peaks and in dips. Those at the Fermi level are averaged over about 0.1 eV, so beside a steep edge they take in its tail.", "The rest of the states lies in shells that aren't named, such as most elements' outer s, or in no orbital, as between the atoms. Most metals' empty p shells aren't projected on, so their neighbours' counts and shares take in part of that weight.", "These states are calculated without spin–orbit coupling, which would split Ta 5d."], "structure": {"cell": {"a": 6.729, "b": 6.756, "c": 6.54, "beta": 109.35}, "sites": [["Ti", "4e", 0.3159, 0.1702, 0.4431], ["Ta", "2a", 0, 0, 0], ["Ta", "4e", 0.2491, 0.6816, 0.2555], ["Si", "4e", 0.0218, 0.1283, 0.631], ["Si", "4e", 0.4252, 0.5278, 0.649]], "relaxed_in": "r²SCAN", "starting_structure": "a guess, made by putting other elements into a known structure and scaling its cell"}, "values": {"filled_shells": {"Ti 3d": {"electrons_per_atom": 3.0, "centre_eV": -2.2, "lower_mark_eV": -5.4, "upper_mark_eV": -0.6}, "Ta 5d": {"electrons_per_atom": 4.3, "centre_eV": -3.16, "lower_mark_eV": -7.1, "upper_mark_eV": -1.1}, "Si 3p": {"electrons_per_atom": 2.9, "centre_eV": -4.17, "lower_mark_eV": -7.4, "upper_mark_eV": -2.1}}, "states_at_the_fermi_level_per_eV_per_atom": 0.36, "mean_states_per_eV_per_atom_in_ranges_from_the_fermi_level": {"−1.5 to 0 eV": 0.37, "−0.3 to 0 eV": 0.33, "0 to 0.3 eV": 0.48, "0 to 1.5 eV": 0.83}, "shares_at_the_fermi_level_percent": {"Ti 3d": 46, "Ta 5d": 39, "Si 3p": 9, "the rest": 7}, "states_at_the_fermi_level_per_eV_per_atom_of_its_element": {"Ti 3d": 0.73, "Ta 5d": 0.41, "Si 3p": 0.071}}, "ground_state": {"method": "r²SCAN", "program": "our DFT code", "energy_above_hull_meV_per_atom": 23, "magnetic_order": "none"}, "notes_on_the_results": {"notes": ["Within 1.5 eV of the Fermi level the density of states, per eV and atom and averaged over about 0.1 eV, is highest (1.07) at +0.90 eV. Within 1.5 eV of the Fermi level it is lowest (0.16) at −0.40 eV."]}, "run_times": {"this_property": ["Our DFT code, r²SCAN single point with density of states (18 atoms, 6×6×6 k-mesh, 1,210-point k-mesh for the density of states): 97 s on 16 vCPUs (Intel Xeon)."]}}